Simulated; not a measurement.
{"material": "C2/m Ni₃Sn₄(001) on C2/c Li₃TaO₄(001)", "family": "metals on semiconductors and insulators", "design": {"substrate": "Li3TaO4", "film": "Ni3Sn4", "fit": 1}, "method": "One abrupt interface between two stoichiometric slabs in vacuum, at 0 K, with the film strained to the substrate. Indices are on the axes of each space group's standard setting. Each crystal was relaxed beforehand in r²SCAN+rVV10 in VASP. The learned potential PET-MAD ranked its faces and endings, and with D3 chose the arrangement, and but for magnetic metals and some other magnets set the film's thinning and inner displacements and each slab's far face, which DFT holds as they are. r²SCAN+rVV10 in our DFT code (PAW, 480 eV, dipole correction) relaxed up to 6 Å on each side of the interface, and the same atoms of each slab alone, for up to three pairs of endings. The values are those of the pair with the highest work of separation less the cost of its two cuts, which is the potential's less what the bare slabs gain in DFT. Band edges are those of the unstrained bulk crystals in HSE06, plus any spin–orbit shift from r²SCAN in VASP, lined up by the atoms' potentials in each slab's middle, and followed to the interface along any field there.", "check_against_measurements": {"summary": "The barriers were compared with published measurements on 249 pairs, whatever face was measured and with a pair's two barriers related by its measured gap, and were 0.45 eV off for electrons and 0.53 for holes (root mean square), with the largest misses on wide gaps. Their differences between two substrates under one metal beat predicting none, though for electrons only narrowly without the gaps of over 5 eV, but those between two metals on one substrate didn't: they were 0.44 eV off against 0.38, though 70% of those measured at 0.2 eV or more had the right sign. The works were compared with those of 62 pairs, mostly from liquid drops on ceramics or glass and then raised by 28% (the median by which the solid metals' calculated surface energies exceed their liquids' measured surface tensions), and were 0.76 J/m² too high on average, most of all on nitrides, SiC and diamond, and their differences were worse than predicting none (1.04 against 0.54 J/m²). The dipole is unchecked. Where two metals' barriers were calculated to differ by 0.65 eV or more, the measured difference was typically a third of that, so a ranking of metals is the calculation's, and may not hold in real contacts. The 25 electron barriers that were calculated at 0.6 eV or less, with 1.5 eV or more for holes, were 0.5 eV too low on average. About a fifth of the library was added after this comparison: most of its magnets, ordered alloys and semimetals, every crystal of over 24 atoms, and those with Pr, Nd or a noble gas. Eleven electron barriers with those metals, seven of them Cr's, were then 0.77 eV off, or 0.43 without Cr on BN, which was 2.2 eV too low. Three more were stopped unfinished.", "properties": {"electron barrier": {"bar": "missed, with an error in a change of substrate of 0.63 eV, against a bar of 0.40 and 1.31 for predicting no change", "least_change_taken_as_resolved": "0.65 eV"}, "hole barrier": {"bar": "missed, with an error in a change of substrate of 0.80 eV, against a bar of 0.40 and 1.71 for predicting no change", "least_change_taken_as_resolved": "0.8 eV"}}, "failed": {"a barrier's change between two metals on one substrate": "an error of 0.44 eV, against a bar of 0.40 and 0.38 for predicting no change", "work of separation": "an error in a change of 1.04 J/m², against a bar of 0.45 and 0.54 for predicting no change"}}, "known_limit": "Against measurements of liquid metals on crystals with a gap, this method's works of separation did worse than predicting no change. They are those of ideal, clean faces, and can be many times the measured ones, above all on diamond, SiC and nitrides.", "warnings": ["Only those faces of Li₃TaO₄ that have small cells were tried, so it may have one of lower energy.", "Nothing tests how far the two crystals would react in time, or whether this interface could be grown. Other faces, endings or oxygen contents can give very different values."], "caution": "Some of these results are doubtful; see the notes after them.", "substrate": {"formula": "Li3TaO4", "space_group": "C2/c", "lattice_lengths_A": [8.431, 8.459, 9.246], "face": "(001)", "cells_in_the_ending": 1, "outer_planes_before_relaxing": "Li₃TaO₄, Li₃TaO₄ at 2.2 Å", "on_the_relaxed_bare_face": "each element's outermost atom lies at a depth of 0.0 Å for O, 0.2 Å for Li and 0.5 Å for Ta", "hse06_gap_eV": 6.16, "r2scan_rvv10_gap_without_spin_orbit_coupling_eV": 5.12, "spin_orbit_coupling_included": true, "bare_ionisation_energy_eV": 7.65, "bare_electron_affinity_eV": 1.5}, "film": {"formula": "Ni3Sn4", "space_group": "C2/m", "lattice_lengths_A": [12.135, 4.041, 5.201], "face": "(001)", "cells_in_the_ending": 1, "outer_planes_before_relaxing": "NiSn, Sn at 0.7 Å, Ni at 1.7 Å, Sn at 2.6 Å", "on_the_relaxed_bare_face": "each element's outermost atom lies at a depth of 0.0 Å for Sn and 0.1 Å for Ni", "note": "The lattice lengths are the unstrained crystal's, and the bare levels the strained film's.", "bare_work_function_eV": 4.44}, "fit": "3 cells of Ni₃Sn₄(001) on 2 of Li₃TaO₄(001), with [130] along [100], in 71.3 Å² and 223 atoms; the film is strained by −1.4% and −1.7% in the plane and +1.6% along its normal", "values": {"electron_barrier_eV": 1.98, "hole_barrier_eV": 4.17, "work_of_separation_J_per_m2": 0.62, "shortest_distance_across_A": 2.07, "interface_dipole_eV": 0.96}, "standard_errors": {"electron_barrier_eV": 0.01, "hole_barrier_eV": 0.01, "interface_dipole_eV": 0.01}, "definitions": {"electron_barrier_eV": "The substrate's conduction edge less the Fermi level.", "hole_barrier_eV": "The Fermi level less the substrate's valence edge.", "work_of_separation_J_per_m2": "The energy to part the interface into two relaxed slabs, with the film still strained.", "shortest_distance_across_A": "The shortest distance between an atom of the substrate and one of the film.", "interface_dipole_eV": "How far joining raises the film's levels against the substrate's, from where a common vacuum level puts them.", "standard_errors": "Rough allowances for tied endings, a field in a slab, charge in r²SCAN's bands or a semimetal's gap on the k-mesh. They aren't statistical, and leave out the method's own error."}, "search": ["the learned potential PET-MAD, with D3's dispersion, relaxed 64 placings of 2 pairs of endings, and has a work of separation of 0.73 J/m² for this one", "Li₃TaO₄ ends, before relaxing and in one cell of its face, in Li₃TaO₄, Li₃TaO₄ at 2.2 Å", "Ni₃Sn₄ ends, before relaxing and in one cell of its face, in NiSn, Sn at 0.7 Å, Ni at 1.7 Å, Sn at 2.6 Å"], "other_endings": ["in the same DFT with Li₃TaO₄ ending in Li₃TaO₄, Li₃TaO₄ at 2.1 Å, which ranks 0.01 J/m² behind: electron barrier 2.00 eV, hole barrier 4.16 eV, dipole +0.95 eV and work of separation 0.61 J/m², with a bare ionisation energy of 7.65 eV for Li₃TaO₄ and Ni–O nearest across (its joined cell's furthest atom, of O, moved 0.55 Å)", "another pair of endings ties with the first, in this ranking or in the potential's alone, so its values could have come first"], "bonding": "shortest distance across 2.07 Å (Ni–O, the film's atom first); contacts within 1.17 times their covalent radii and 0.7 Å of both atoms' shortest: Ni–O 2.8 per nm² at 2.07–2.20 Å, Sn–O 1.4 per nm² at 2.20 Å, Sn–Li 4.2 per nm² at 2.80–2.99 Å, Ni–Li 1.4 per nm² at 2.85 Å, Sn–Ta 2.8 per nm² at 3.10–3.22 Å", "structure": {"cell_A": [[5.952, 5.971, 0.0], [-5.991, 5.971, 0.0], [0.0, 0.0, 48.0]], "symbols": "Li O O Li Ta O Li O O Li O Ta Li O O Li Li O O Li Ta O Li O O Li O Ta Li O O Li Li O O Li Ta O Li O O Li O Ta Li O O Li Li O O Li Ta O Li O O Li O Ta Li O O Li Li O O Li Ta O Li O O Li O Ta Li O O Li Li O O Li Ta O Li O O Li O Ta Li O O Li Li O O Li Ta O Li O O Li O Ta Li O O Li Li O O Li Ta O Li O O Li O Ta Li O O Li Li O O Li Ta O Li O O Li O Ta Li O O Li Li O O Li Ta O Li O O Li O Ta Li O O Li Ni Sn Sn Ni Sn Sn Ni Ni Sn Sn Ni Sn Sn Ni Ni Sn Sn Ni Sn Sn Ni Ni Sn Sn Ni Sn Sn Ni Ni Sn Sn Ni Sn Sn Ni Ni Sn Sn Ni Sn Sn Ni Ni Sn Sn Ni Sn Sn Ni Ni Sn Sn Ni Sn Sn Ni Ni Sn Sn Ni Sn Sn Ni", "substrate_atoms": 160, "positions_from_the_learned_potential_A": [[0.89, 2.08, 6.86], [-3.48, 6.94, 6.7], [-0.97, 9.61, 6.65], [0.33, 5.12, 6.94], [-2.05, 8.11, 7.13], [-0.72, 6.78, 7.06], [3.65, 5.22, 6.91], [2.32, 3.66, 7.14], [-2.27, 8.29, 9.01], [-3.85, 6.71, 8.98], [0.76, 5.15, 9.0], [2.02, 3.76, 9.04], [-0.47, 6.69, 9.08], [0.84, 2.29, 9.13], [3.63, 5.14, 9.17], [-0.79, 9.72, 9.22], [-2.29, 8.23, 11.08], [2.34, 3.82, 11.04], [-0.82, 6.65, 11.08], [0.76, 2.0, 11.12], [3.71, 5.43, 11.13], [-3.68, 6.67, 11.19], [0.73, 5.32, 11.24], [-0.85, 9.8, 11.23], [3.8, 5.13, 13.1], [2.24, 3.65, 13.11], [0.67, 2.3, 13.14], [-0.77, 9.5, 13.19], [-3.76, 6.98, 13.19], [-2.2, 8.27, 13.24], [0.64, 5.15, 13.28], [-0.76, 6.71, 13.29], [3.73, 5.22, 15.15], [-0.69, 9.8, 15.15], [-3.81, 6.66, 15.19], [-2.52, 8.22, 15.24], [0.94, 5.23, 15.25], [2.18, 3.81, 15.3], [0.83, 2.24, 15.33], [-0.66, 6.64, 15.34], [0.63, 5.31, 17.21], [-0.86, 9.71, 17.22], [-2.21, 8.14, 17.25], [-0.97, 6.72, 17.3], [2.48, 3.73, 17.31], [3.77, 5.29, 17.36], [0.66, 2.15, 17.4], [-3.77, 6.73, 17.4], [0.72, 5.24, 19.26], [-0.67, 6.8, 19.27], [2.16, 3.68, 19.31], [3.73, 4.97, 19.36], [0.74, 2.44, 19.37], [-0.7, 9.65, 19.41], [-2.27, 8.3, 19.45], [-3.83, 6.82, 19.46], [0.82, 2.14, 21.33], [-0.77, 6.63, 21.3], [3.65, 5.28, 21.38], [-3.75, 6.53, 21.41], [-0.79, 9.94, 21.41], [0.8, 5.29, 21.47], [-2.36, 8.14, 21.54], [2.25, 3.72, 21.47], [0.77, 2.24, 23.39], [-3.67, 6.82, 23.39], [-0.82, 9.65, 23.5], [0.45, 5.23, 23.43], [-2.04, 8.2, 23.52], [-0.8, 6.8, 23.55], [3.82, 5.21, 23.45], [2.34, 3.7, 23.58], [-2.38, 8.28, 25.44], [-3.83, 6.76, 25.38], [0.72, 5.13, 25.35], [2.04, 3.82, 25.49], [-0.8, 6.36, 25.5], [0.84, 2.33, 25.56], [3.5, 5.12, 25.83], [-0.9, 9.92, 25.64], [0.87, 8.05, 6.86], [2.49, 6.94, 6.7], [-0.95, 3.64, 6.65], [0.31, 11.09, 6.94], [-2.03, 2.14, 7.13], [-0.7, 0.81, 7.06], [-2.32, 5.22, 6.91], [-3.65, 3.66, 7.14], [-2.25, 2.32, 9.01], [2.13, 6.71, 8.98], [0.74, 11.12, 9.0], [2.0, 9.74, 9.04], [-0.45, 0.72, 9.08], [0.82, 8.26, 9.13], [-2.34, 5.14, 9.17], [-0.78, 3.75, 9.22], [3.68, 8.23, 11.08], [-3.63, 3.82, 11.04], [5.15, 6.65, 11.08], [0.74, 7.97, 11.12], [-2.26, 5.43, 11.13], [2.3, 6.67, 11.19], [-5.25, 5.32, 11.24], [-0.83, 3.83, 11.23], [-2.17, 5.13, 13.1], [2.22, 9.62, 13.11], [0.65, 8.27, 13.14], [-0.75, 3.53, 13.19], [2.21, 6.98, 13.19], [-2.18, 2.3, 13.24], [0.62, 11.12, 13.28], [5.21, 6.71, 13.29], [-2.24, 5.22, 15.15], [-0.67, 3.83, 15.15], [2.16, 6.66, 15.19], [3.45, 8.22, 15.24], [-5.04, 5.23, 15.25], [-3.8, 3.81, 15.3], [0.81, 8.21, 15.33], [-0.64, 0.67, 15.34], [0.61, 11.28, 17.21], [-0.84, 3.74, 17.22], [3.76, 8.14, 17.25], [5.0, 6.72, 17.3], [-3.49, 3.73, 17.31], [-2.2, 5.29, 17.36], [0.64, 8.12, 17.4], [2.2, 6.73, 17.4], [-5.25, 5.24, 19.26], [-0.65, 0.83, 19.27], [2.14, 9.65, 19.31], [-2.25, 4.97, 19.36], [0.72, 8.42, 19.37], [-0.68, 3.68, 19.41], [-2.25, 2.33, 19.45], [2.14, 6.82, 19.46], [0.79, 8.11, 21.33], [5.23, 6.61, 21.3], [-2.34, 5.28, 21.38], [2.22, 6.52, 21.4], [-0.77, 3.98, 21.4], [-5.16, 5.28, 21.49], [3.58, 8.14, 21.5], [-3.72, 3.73, 21.42], [0.75, 8.2, 23.33], [2.31, 6.82, 23.38], [-0.85, 3.66, 23.36], [0.52, 11.13, 23.46], [-2.03, 2.2, 23.46], [-0.79, 0.79, 23.52], [-2.17, 5.2, 23.5], [2.19, 9.58, 23.69], [-2.24, 2.3, 25.41], [2.28, 6.69, 25.39], [0.8, 11.09, 25.7], [-3.73, 3.81, 25.62], [-0.41, 0.81, 25.45], [1.13, 8.2, 26.16], [-2.3, 5.06, 25.56], [-0.76, 3.72, 25.54], [-4.84, 6.89, 41.22], [-2.85, 5.29, 41.35], [1.13, 8.48, 40.85], [1.11, 10.74, 39.77], [-4.85, 7.11, 38.76], [-2.84, 4.36, 38.22], [1.12, 8.65, 38.06], [3.12, 8.28, 36.4], [-2.85, 6.57, 36.28], [1.12, 9.8, 35.64], [-4.86, 6.13, 34.69], [3.08, 8.43, 33.74], [-2.89, 5.69, 33.09], [1.08, 9.95, 32.98], [-2.88, 3.63, 31.3], [1.09, 7.92, 31.19], [-4.86, 5.13, 30.51], [1.11, 1.49, 29.65], [-2.83, 3.78, 28.63], [-2.89, 6.92, 28.19], [-4.89, 5.3, 27.85], [-0.86, 6.89, 41.22], [1.13, 5.29, 41.35], [-0.84, 2.5, 40.85], [-0.86, 4.77, 39.77], [-0.87, 7.11, 38.76], [1.14, 4.36, 38.22], [-0.85, 2.68, 38.06], [1.14, 2.31, 36.4], [1.13, 6.57, 36.28], [-0.85, 3.83, 35.64], [-0.88, 6.13, 34.69], [1.11, 2.46, 33.74], [1.1, 5.69, 33.09], [-0.89, 3.98, 32.98], [1.11, 3.62, 31.3], [-0.91, 1.92, 31.2], [-0.87, 5.16, 30.66], [-0.88, 7.47, 29.61], [1.06, 3.74, 28.59], [1.09, 7.04, 28.0], [-0.86, 5.37, 28.18], [3.12, 6.89, 41.22], [5.11, 5.29, 41.35], [-2.85, 8.48, 40.85], [3.12, 4.77, 39.77], [3.12, 7.11, 38.76], [-0.87, 10.33, 38.22], [-2.86, 8.65, 38.06], [-0.87, 8.28, 36.4], [5.11, 6.57, 36.28], [3.13, 3.83, 35.64], [3.1, 6.13, 34.69], [-0.9, 8.43, 33.74], [5.08, 5.69, 33.09], [3.09, 3.98, 32.98], [-0.91, 9.62, 31.32], [-2.88, 7.92, 31.2], [3.06, 5.12, 30.49], [3.03, 7.45, 29.58], [-0.91, 9.73, 28.65], [-0.9, 0.98, 28.22], [3.08, 5.24, 27.83]], "relaxed_positions_A": [[0.89, 2.08, 6.86], [-3.48, 6.94, 6.7], [-0.97, 9.61, 6.65], [0.33, 5.12, 6.94], [-2.05, 8.11, 7.13], [-0.72, 6.78, 7.06], [3.65, 5.22, 6.91], [2.32, 3.66, 7.14], [-2.27, 8.29, 9.01], [-3.85, 6.71, 8.98], [0.76, 5.15, 9.0], [2.02, 3.76, 9.04], [-0.47, 6.69, 9.08], [0.84, 2.29, 9.13], [3.63, 5.14, 9.17], [-0.79, 9.72, 9.22], [-2.29, 8.23, 11.08], [2.34, 3.82, 11.04], [-0.82, 6.65, 11.08], [0.76, 2.0, 11.12], [3.71, 5.43, 11.13], [-3.68, 6.67, 11.19], [0.73, 5.32, 11.24], [-0.85, 9.8, 11.23], [3.8, 5.13, 13.1], [2.24, 3.65, 13.11], [0.67, 2.3, 13.14], [-0.77, 9.5, 13.19], [-3.76, 6.98, 13.19], [-2.2, 8.27, 13.24], [0.64, 5.15, 13.28], [-0.76, 6.71, 13.29], [3.73, 5.22, 15.15], [-0.69, 9.8, 15.15], [-3.81, 6.66, 15.19], [-2.52, 8.22, 15.24], [0.94, 5.23, 15.25], [2.18, 3.81, 15.3], [0.83, 2.24, 15.33], [-0.66, 6.64, 15.34], [0.63, 5.31, 17.21], [-0.86, 9.71, 17.22], [-2.21, 8.14, 17.25], [-0.97, 6.72, 17.3], [2.48, 3.73, 17.31], [3.77, 5.29, 17.36], [0.66, 2.15, 17.4], [-3.77, 6.73, 17.4], [0.72, 5.24, 19.26], [-0.67, 6.8, 19.27], [2.16, 3.68, 19.31], [3.73, 4.97, 19.36], [0.74, 2.44, 19.37], [-0.7, 9.65, 19.41], [-2.27, 8.3, 19.45], [-3.83, 6.82, 19.46], [0.82, 2.14, 21.32], [-0.77, 6.64, 21.34], [3.64, 5.28, 21.37], [-3.75, 6.53, 21.43], [-0.79, 9.94, 21.43], [0.79, 5.29, 21.46], [-2.36, 8.14, 21.54], [2.25, 3.71, 21.5], [0.77, 2.25, 23.43], [-3.67, 6.81, 23.39], [-0.81, 9.65, 23.49], [0.45, 5.23, 23.44], [-2.05, 8.21, 23.53], [-0.81, 6.8, 23.54], [3.8, 5.21, 23.52], [2.35, 3.68, 23.58], [-2.37, 8.28, 25.45], [-3.83, 6.74, 25.4], [0.71, 5.13, 25.36], [2.03, 3.82, 25.52], [-0.81, 6.38, 25.52], [0.84, 2.32, 25.54], [3.5, 5.12, 25.77], [-0.9, 9.91, 25.69], [0.87, 8.05, 6.86], [2.49, 6.94, 6.7], [-0.95, 3.64, 6.65], [0.31, 11.09, 6.94], [-2.03, 2.14, 7.13], [-0.7, 0.81, 7.06], [-2.32, 5.22, 6.91], [-3.65, 3.66, 7.14], [-2.25, 2.32, 9.01], [2.13, 6.71, 8.98], [0.74, 11.12, 9.0], [2.0, 9.74, 9.04], [-0.45, 0.72, 9.08], [0.82, 8.26, 9.13], [-2.34, 5.14, 9.17], [-0.78, 3.75, 9.22], [3.68, 8.23, 11.08], [-3.63, 3.82, 11.04], [5.15, 6.65, 11.08], [0.74, 7.97, 11.12], [-2.26, 5.43, 11.13], [2.3, 6.67, 11.19], [-5.25, 5.32, 11.24], [-0.83, 3.83, 11.23], [-2.17, 5.13, 13.1], [2.22, 9.62, 13.11], [0.65, 8.27, 13.14], [-0.75, 3.53, 13.19], [2.21, 6.98, 13.19], [-2.18, 2.3, 13.24], [0.62, 11.12, 13.28], [5.21, 6.71, 13.29], [-2.24, 5.22, 15.15], [-0.67, 3.83, 15.15], [2.16, 6.66, 15.19], [3.45, 8.22, 15.24], [-5.04, 5.23, 15.25], [-3.8, 3.81, 15.3], [0.81, 8.21, 15.33], [-0.64, 0.67, 15.34], [0.61, 11.28, 17.21], [-0.84, 3.74, 17.22], [3.76, 8.14, 17.25], [5.0, 6.72, 17.3], [-3.49, 3.73, 17.31], [-2.2, 5.29, 17.36], [0.64, 8.12, 17.4], [2.2, 6.73, 17.4], [-5.25, 5.24, 19.26], [-0.65, 0.83, 19.27], [2.14, 9.65, 19.31], [-2.25, 4.97, 19.36], [0.72, 8.42, 19.37], [-0.68, 3.68, 19.41], [-2.25, 2.33, 19.45], [2.14, 6.82, 19.46], [0.79, 8.12, 21.32], [5.22, 6.62, 21.35], [-2.34, 5.28, 21.37], [2.22, 6.51, 21.41], [-0.78, 3.99, 21.41], [-5.16, 5.28, 21.49], [3.58, 8.14, 21.5], [-3.73, 3.72, 21.47], [0.75, 8.21, 23.35], [2.3, 6.8, 23.38], [-0.85, 3.67, 23.36], [0.53, 11.12, 23.49], [-2.04, 2.22, 23.48], [-0.8, 0.8, 23.52], [-2.19, 5.2, 23.54], [2.21, 9.56, 23.68], [-2.24, 2.3, 25.41], [2.28, 6.69, 25.4], [0.8, 11.09, 25.68], [-3.74, 3.81, 25.65], [-0.43, 0.8, 25.47], [1.11, 8.19, 26.14], [-2.32, 5.07, 25.55], [-0.77, 3.72, 25.58], [-4.84, 6.89, 41.24], [-2.85, 5.28, 41.36], [1.13, 8.47, 40.87], [1.12, 10.74, 39.79], [-4.84, 7.11, 38.78], [-2.84, 4.35, 38.23], [1.12, 8.64, 38.07], [3.12, 8.27, 36.42], [-2.85, 6.57, 36.3], [1.12, 9.79, 35.66], [-4.86, 6.12, 34.7], [3.08, 8.42, 33.75], [-2.88, 5.68, 33.11], [1.08, 9.95, 32.99], [-2.88, 3.62, 31.31], [1.09, 7.9, 31.21], [-4.86, 5.13, 30.53], [1.12, 1.5, 29.69], [-2.84, 3.79, 28.62], [-2.89, 6.94, 28.23], [-4.89, 5.34, 27.86], [-0.86, 6.89, 41.24], [1.14, 5.28, 41.36], [-0.84, 2.5, 40.87], [-0.85, 4.77, 39.79], [-0.86, 7.11, 38.78], [1.14, 4.35, 38.23], [-0.85, 2.67, 38.07], [1.15, 2.3, 36.42], [1.13, 6.57, 36.3], [-0.85, 3.82, 35.66], [-0.88, 6.12, 34.7], [1.11, 2.45, 33.75], [1.1, 5.68, 33.11], [-0.89, 3.97, 32.99], [1.11, 3.61, 31.3], [-0.91, 1.89, 31.21], [-0.87, 5.16, 30.67], [-0.86, 7.49, 29.62], [1.07, 3.76, 28.59], [1.11, 7.06, 28.03], [-0.86, 5.41, 28.2], [3.12, 6.89, 41.24], [5.12, 5.28, 41.36], [-2.85, 8.47, 40.87], [3.13, 4.77, 39.79], [3.12, 7.11, 38.78], [-0.87, 10.32, 38.23], [-2.86, 8.64, 38.07], [-0.86, 8.27, 36.42], [5.11, 6.57, 36.3], [3.13, 3.82, 35.66], [3.1, 6.12, 34.7], [-0.9, 8.42, 33.75], [5.08, 5.68, 33.11], [3.09, 3.97, 32.99], [-0.91, 9.6, 31.33], [-2.87, 7.9, 31.22], [3.07, 5.13, 30.49], [3.03, 7.47, 29.61], [-0.9, 9.78, 28.68], [-0.9, 1.03, 28.23], [3.08, 5.24, 27.79]], "largest_force_eV_per_A": 0.056}, "notes_on_the_results": {"warnings": ["The crystals have begun to react or mix, and the values include that. These atoms have lost at least half of their shortest bonds to their own crystal, and are bonded to the other: 1 O of Li₃TaO₄ (from Li to Sn)."]}, "run_times": ["structure search with the learned potential PET-MAD and D3 (223 atoms): 750 s on 16 vCPUs (AMD EPYC).", "r²SCAN+rVV10 potentials and edges of a bulk crystal in our DFT code (32 atoms): 25 s on 16 vCPUs (AMD EPYC).", "HSE06 band edges of a bulk crystal in our DFT code (32 atoms): 13 s on 60 vCPUs (AMD EPYC).", "r²SCAN+rVV10 relaxation of a slab in our DFT code, 5 runs (63 to 223 atoms): 32 to 457 s each on 16 vCPUs (AMD EPYC, Intel Xeon).", "r²SCAN+rVV10 single point of a slab in our DFT code, 2 runs (223 atoms): 271 to 366 s each on 60 vCPUs (Intel Xeon).", "r²SCAN+rVV10 single point of a slab in our DFT code, 3 runs (63 to 160 atoms): 59 to 196 s each on 16 vCPUs (Intel Xeon)."]}